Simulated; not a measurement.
{"formula": "RaAg6Cl8", "space_group": "R-3", "property": "Bader charges", "method": {"name": "r²SCAN+rVV10, with Bader's analysis of the density", "program": "our DFT code", "known_error": "In our tests on over 100 crystals, our DFT code's and VASP's mean charges of an element differed by 0.01 e in the median, and by about 0.3 e at most, in perchlorates, where our DFT code's match a calculation with all the electrons."}, "notes": ["A Bader charge is not an oxidation state: in a salt it's usually smaller, and in an alloy it also counts how the atoms share the space.", "Our own script averages the atoms' charges, and gives any maximum of the density on a bond between two like atoms of a non-metal or metalloid to those atoms.", "The values leave out spin–orbit coupling.", "The remaining notes are on the crystal's structure and ground state.", "Nearly all the compounds of Ra from which the hull is built are copies of like elements' compounds, so a missing competing phase is likelier than usual.", "r²SCAN+rVV10 puts Cu's and Ag's filled d levels too high, so such a compound's gap is typically 1 to 2 eV too narrow, and can close."], "values": {"mean_charges_e": {"Ag": 0.58, "Ra": 1.66, "Cl": -0.64}, "mean_basin_volumes_Å3": {"Ag": 20.7, "Ra": 30.5, "Cl": 27.3}}, "structure": {"cell": {"a": 10.911, "c": 10.864}, "sites": [["Ag", "18f", 0.0156, 0.2346, 0.3489], ["Ra", "3a", 0, 0, 0], ["Cl", "6c", 0, 0, 0.3023], ["Cl", "18f", 0.0289, 0.5913, 0.775]], "relaxed_in": "r²SCAN+rVV10", "starting_structure": "a guess, made by putting other elements into another crystal's structure, with its cell estimated from like compounds, by learned potentials and a fit to DFT's volumes"}, "ground_state": {"method": "r²SCAN+rVV10", "program": "our DFT code", "energy_above_hull_meV_per_atom": 42, "magnetic_order": "none"}, "run_times": {"this_property": ["Our DFT code, r²SCAN+rVV10 single point with Bader charges (15 atoms, 5×5×5 k-mesh): 15 s on 16 vCPUs (Intel Xeon)."]}}